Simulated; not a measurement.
{"formula": "CaGe2P2", "space_group": "P4_2mc", "property": "orbital make-up of the electronic states", "method": {"name": "r²SCAN, with Löwdin's projections of the states", "program": "our DFT code", "known_error": "In our tests on 61 crystals, our DFT code and VASP agreed within 0.05 eV on a centre and 1 point on a share nine times in ten, but another choice of orbitals often changes a share by 10 to 60% of itself, and typically moves a centre by 0.1 eV, or by 0.3 for an early metal's d and 0.7 for a metal's p."}, "notes": ["Our DFT code projects the states on free atoms' orbitals, made orthogonal by Löwdin's method, and our own script averages over energy, so counts and shares are approximate.", "A shell's centre is the mean energy of the middle 80% of its filled states, over all its element's atoms, and its marks are the means around their 10% and 90% points. Its count includes its share of the bonds, so a formally empty shell has one too.", "Energies are from the valence-band top, and states are counted down to −17 eV. A shell may have gaps between its marks, so its centre is a mean and needn't be a level. Weight in a distant band can pull a mark far out, and the centre too.", "The shares of the highest filled and the lowest empty state are means over any states that are degenerate with them. Those within 0.3 eV can differ, since a flatter band nearby can outweigh that state.", "The rest of the states lies in shells that aren't named, such as most elements' outer s, or in no orbital, as between the atoms. Most metals' empty p shells aren't projected on, so their neighbours' counts and shares take in part of that weight.", "The empty d shell of Ca is projected on for the shares, and not for the counts.", "The d shell of Ca is wide enough to take in part of the neighbours' states, so its weight in the filled states can be too high."], "caution": "The crystal's structure or ground state is in some doubt; see the notes after the results.", "values": {"filled_shells": {"Ge 4s": {"electrons_per_atom": 1.3, "centre_eV": -9.73, "lower_mark_eV": -13.3, "upper_mark_eV": -4.6}, "Ge 4p": {"electrons_per_atom": 2.6, "centre_eV": null, "lower_mark_eV": null, "upper_mark_eV": -1.6}, "P 3p": {"electrons_per_atom": 4.1, "centre_eV": -3.03, "lower_mark_eV": -6.7, "upper_mark_eV": -1.2}}, "shares_within_0.3_eV_of_the_valence_band_top_percent": {"P 3p": 91, "Ca 3d": 5, "Ge 4p": 1, "the rest": 2}, "shares_within_0.3_eV_of_the_conduction_band_bottom_percent": {"Ca 3d": 26, "Ge 4p": 23, "Ge 4s": 20, "P 3p": 17, "the rest": 13}, "shares_of_the_highest_filled_state_percent": {"P 3p": 97, "Ca 3d": 2, "the rest": 1}, "shares_of_the_lowest_empty_state_percent": {"Ca 3d": 28, "Ge 4p": 25, "Ge 4s": 20, "P 3p": 16, "the rest": 11}}, "structure": {"cell": {"a": 7.413, "c": 8.139}, "sites": [["Ca", "2a", 0, 0, 0], ["Ca", "2c", 0, 0.5, 0.0409], ["Ge", "4e", 0.165, 0.5, 0.6284], ["Ge", "4e", 0.3284, 0.5, 0.3721], ["P", "8f", 0.2263, 0.2361, 0.7673]], "relaxed_in": "r²SCAN", "starting_structure": "a guess, made by putting other elements into another crystal's structure, and relaxing or resizing it with learned potentials"}, "ground_state": {"method": "r²SCAN", "program": "our DFT code", "energy_above_hull_meV_per_atom": 94, "magnetic_order": "none"}, "notes_on_the_results": {"notes": ["Part of Ge 4p lies far down, among the s bands, which pull its lower mark down to −11.1 eV, and can pull its centre too, which comes out at −4.82 eV, so neither is given as a value.", "The remaining notes are on the crystal's structure and ground state.", "In r²SCAN, a gap as narrow as this crystal's is often half the real one, or less."]}, "run_times": {"this_property": ["Our DFT code, r²SCAN single point with density of states, 2 runs (20 atoms, 4×4×4 k-mesh, 448-point k-mesh for the density of states): 76 to 96 s each on 16 vCPUs (Intel Xeon).", "Of these, the runs added for the analysis of the shells (methods run: r²SCAN) used 26 vCPU-minutes.", "Of these, the runs added for the analysis of the band edges (methods run: r²SCAN) used 20 vCPU-minutes.", "A calculation may also rest on runs that weren't added for it."]}}